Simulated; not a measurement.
{"material": "Immm Ti₃B₄(001) on P4₂/mnm ZnF₂(110)", "family": "metals on semiconductors and insulators", "design": {"substrate": "ZnF2", "film": "Ti3B4", "fit": 1}, "method": "One abrupt interface between two stoichiometric slabs in vacuum, at 0 K, with the film strained to the substrate. Indices are on the axes of each space group's standard setting. Each crystal was relaxed beforehand in r²SCAN+rVV10 in VASP. The learned potential PET-MAD ranked its faces and endings, and with D3 chose the arrangement, and but for magnetic metals and some other magnets set the film's thinning and inner displacements and each slab's far face, which DFT holds as they are. r²SCAN+rVV10 in our DFT code (PAW, 480 eV, dipole correction) relaxed up to 6 Å on each side of the interface, and the same atoms of each slab alone, for up to three pairs of endings. The values are those of the pair with the highest work of separation less the cost of its two cuts, which is the potential's less what the bare slabs gain in DFT. Band edges are those of the unstrained bulk crystals in HSE06, plus any spin–orbit shift from r²SCAN in VASP, lined up by the atoms' potentials in each slab's middle, and followed to the interface along any field there.", "check_against_measurements": {"summary": "The barriers were compared with published measurements on 249 pairs, whatever face was measured and with a pair's two barriers related by its measured gap, and were 0.45 eV off for electrons and 0.53 for holes (root mean square), with the largest misses on wide gaps. Their differences between two substrates under one metal beat predicting none, though for electrons only narrowly without the gaps of over 5 eV, but those between two metals on one substrate didn't: they were 0.44 eV off against 0.38, though 70% of those measured at 0.2 eV or more had the right sign. The works were compared with those of 62 pairs, mostly from liquid drops on ceramics or glass and then raised by 28% (the median by which the solid metals' calculated surface energies exceed their liquids' measured surface tensions), and were 0.76 J/m² too high on average, most of all on nitrides, SiC and diamond, and their differences were worse than predicting none (1.04 against 0.54 J/m²). The dipole is unchecked. Where two metals' barriers were calculated to differ by 0.65 eV or more, the measured difference was typically a third of that, so a ranking of metals is the calculation's, and may not hold in real contacts. The 25 electron barriers that were calculated at 0.6 eV or less, with 1.5 eV or more for holes, were 0.5 eV too low on average. About a fifth of the library was added after this comparison: most of its magnets, ordered alloys and semimetals, every crystal of over 24 atoms, and those with Pr, Nd or a noble gas. Eleven electron barriers with those metals, seven of them Cr's, were then 0.77 eV off, or 0.43 without Cr on BN, which was 2.2 eV too low. Three more were stopped unfinished.", "properties": {"electron barrier": {"bar": "missed, with an error in a change of substrate of 0.63 eV, against a bar of 0.40 and 1.31 for predicting no change", "least_change_taken_as_resolved": "0.65 eV"}, "hole barrier": {"bar": "missed, with an error in a change of substrate of 0.80 eV, against a bar of 0.40 and 1.71 for predicting no change", "least_change_taken_as_resolved": "0.8 eV"}}, "failed": {"a barrier's change between two metals on one substrate": "an error of 0.44 eV, against a bar of 0.40 and 0.38 for predicting no change", "work of separation": "an error in a change of 1.04 J/m², against a bar of 0.45 and 0.54 for predicting no change"}}, "known_limit": "Against measurements of liquid metals on crystals with a gap, this method's works of separation did worse than predicting no change. They are those of ideal, clean faces, and can be many times the measured ones, above all on diamond, SiC and nitrides.", "warnings": ["Nothing tests how far the two crystals would react in time, or whether this interface could be grown. Other faces, endings or oxygen contents can give very different values."], "caution": "Some of these results are doubtful; see the notes after them.", "substrate": {"formula": "ZnF2", "space_group": "P4_2/mnm", "lattice_lengths_A": [4.683, 4.683, 3.132], "face": "(110)", "cells_in_the_ending": 1, "outer_planes_before_relaxing": "F, Zn₂F₂ at 1.3 Å, F at 2.6 Å", "on_the_relaxed_bare_face": "each element's outermost atom lies at a depth of 0.0 Å for F and 1.1 Å for Zn", "hse06_gap_eV": 6.15, "r2scan_rvv10_gap_without_spin_orbit_coupling_eV": 4.2, "spin_orbit_coupling_included": true, "bare_ionisation_energy_eV": 10.36, "bare_electron_affinity_eV": 4.21}, "film": {"formula": "Ti3B4", "space_group": "Immm", "lattice_lengths_A": [3.033, 3.254, 13.715], "face": "(001)", "cells_in_the_ending": 1, "outer_planes_before_relaxing": "Ti, B at 0.7 Å, B at 1.7 Å, Ti at 2.5 Å", "on_the_relaxed_bare_face": "each element's outermost atom lies at a depth of 0.0 Å for Ti and 0.7 Å for B", "note": "The lattice lengths are the unstrained crystal's, and the bare levels the strained film's.", "bare_work_function_eV": 3.63}, "fit": "2 cells of Ti₃B₄(001) on 1 of ZnF₂(110), with [100] along [001], in 20.7 Å² and 64 atoms; the film is strained by +3.2% and +1.8% in the plane and −0.6% along its normal", "values": {"electron_barrier_eV": 1.4, "hole_barrier_eV": 4.75, "work_of_separation_J_per_m2": 1.58, "shortest_distance_across_A": 2.01, "interface_dipole_eV": -1.98}, "standard_errors": {}, "definitions": {"electron_barrier_eV": "The substrate's conduction edge less the Fermi level.", "hole_barrier_eV": "The Fermi level less the substrate's valence edge.", "work_of_separation_J_per_m2": "The energy to part the interface into two relaxed slabs, with the film still strained.", "shortest_distance_across_A": "The shortest distance between an atom of the substrate and one of the film.", "interface_dipole_eV": "How far joining raises the film's levels against the substrate's, from where a common vacuum level puts them."}, "search": ["the learned potential PET-MAD, with D3's dispersion, relaxed 32 placings, and has a work of separation of 2.10 J/m² for this one", "ZnF₂ ends, before relaxing and in one cell of its face, in F, Zn₂F₂ at 1.3 Å, F at 2.6 Å", "Ti₃B₄ ends, before relaxing and in one cell of its face, in Ti, B at 0.7 Å, B at 1.7 Å, Ti at 2.5 Å"], "other_endings": [], "bonding": "shortest distance across 2.01 Å (Ti–F, the film's atom first); contacts within 1.17 times their covalent radii and 0.7 Å of both atoms' shortest: Ti–F 14.5 per nm² at 2.01–2.22 Å", "structure": {"cell_A": [[3.132, 0.0, 0.0], [0.0, 6.623, 0.0], [0.0, 0.0, 46.08]], "symbols": "F Zn Zn F F F F Zn Zn F F F F Zn Zn F F F F Zn Zn F F F F Zn Zn F F F F Zn Zn F F F Ti B B Ti B B Ti Ti B B Ti B B Ti Ti B B Ti B B Ti Ti B B Ti B B Ti", "substrate_atoms": 36, "positions_from_the_learned_potential_A": [[0.0, 6.62, 6.93], [0.0, 3.31, 8.31], [1.57, 0.0, 8.07], [1.57, 2.09, 8.09], [1.57, 4.54, 8.1], [3.13, 0.01, 9.51], [0.0, 3.31, 10.27], [0.0, 6.62, 11.5], [1.57, 3.31, 11.58], [1.57, 5.31, 11.55], [1.57, 1.31, 11.55], [0.0, 3.31, 12.85], [0.0, 0.0, 13.55], [0.0, 3.31, 14.85], [1.57, 0.0, 14.85], [1.57, 2.01, 14.85], [1.57, 4.62, 14.85], [0.0, 0.0, 16.16], [0.0, 3.31, 16.86], [0.0, 0.0, 18.17], [1.57, 3.31, 18.17], [1.57, 5.32, 18.17], [1.57, 1.31, 18.17], [0.0, 3.31, 19.47], [0.0, 0.0, 20.17], [0.0, 3.3, 21.39], [1.57, 0.02, 21.51], [1.57, 2.02, 21.4], [1.57, 4.62, 21.6], [0.0, 0.23, 22.89], [0.0, 2.91, 23.4], [0.0, 6.39, 24.92], [1.57, 3.36, 24.46], [1.57, 5.26, 24.19], [1.57, 1.81, 25.75], [0.0, 3.84, 25.8], [1.57, 0.02, 39.15], [0.0, 4.98, 38.52], [1.57, 1.67, 37.59], [0.0, 0.01, 36.73], [1.57, 1.67, 35.83], [0.0, 1.67, 34.92], [1.57, 0.01, 34.22], [0.0, 4.98, 32.45], [1.57, 0.02, 31.74], [0.0, 0.03, 30.83], [1.57, 1.67, 29.93], [0.0, 0.04, 29.06], [1.57, 0.01, 28.21], [0.0, 1.61, 27.27], [1.57, 3.33, 39.15], [0.0, 1.67, 38.52], [1.57, 4.98, 37.59], [0.0, 3.33, 36.73], [1.57, 4.98, 35.83], [0.0, 4.98, 34.92], [1.57, 3.32, 34.22], [0.0, 1.67, 32.45], [1.57, 3.32, 31.74], [0.0, 3.31, 30.83], [1.57, 4.98, 29.95], [0.0, 3.31, 29.05], [1.57, 3.33, 28.27], [0.0, 4.99, 27.43]], "relaxed_positions_A": [[0.0, 6.62, 6.93], [0.0, 3.31, 8.31], [1.57, 0.0, 8.07], [1.57, 2.09, 8.09], [1.57, 4.54, 8.1], [3.13, 0.01, 9.51], [0.0, 3.31, 10.27], [0.0, 6.62, 11.5], [1.57, 3.31, 11.58], [1.57, 5.31, 11.55], [1.57, 1.31, 11.55], [0.0, 3.31, 12.85], [0.0, 0.0, 13.55], [0.0, 3.31, 14.85], [1.57, 0.0, 14.85], [1.57, 2.01, 14.85], [1.57, 4.62, 14.85], [0.0, 0.0, 16.16], [0.0, 3.31, 16.86], [0.0, 0.0, 18.17], [1.57, 3.31, 18.17], [1.57, 5.32, 18.17], [1.57, 1.31, 18.17], [0.0, 3.31, 19.47], [0.0, 0.0, 20.17], [0.0, 3.3, 21.41], [1.57, 0.02, 21.55], [1.57, 2.02, 21.35], [1.57, 4.62, 21.52], [0.0, 0.23, 22.85], [0.0, 2.93, 23.39], [0.0, 6.38, 24.98], [1.57, 3.35, 24.52], [1.57, 5.25, 24.15], [1.57, 1.81, 25.76], [0.0, 3.85, 25.8], [1.56, 0.02, 39.19], [-0.0, 4.99, 38.56], [1.56, 1.68, 37.63], [-0.0, 0.02, 36.77], [1.57, 1.68, 35.87], [-0.0, 1.68, 34.96], [1.57, 0.02, 34.26], [0.0, 4.99, 32.49], [1.57, 0.03, 31.77], [0.0, 0.03, 30.86], [1.57, 1.67, 29.95], [0.0, 0.03, 29.08], [1.57, 0.0, 28.24], [0.0, 1.62, 27.32], [1.56, 3.33, 39.19], [-0.0, 1.68, 38.56], [1.56, 4.99, 37.63], [-0.0, 3.33, 36.77], [1.57, 4.99, 35.87], [-0.0, 4.99, 34.96], [1.57, 3.33, 34.26], [0.0, 1.68, 32.49], [1.57, 3.33, 31.77], [0.0, 3.33, 30.86], [1.57, 4.99, 29.98], [0.0, 3.32, 29.08], [1.57, 3.34, 28.27], [0.0, 5.0, 27.45]], "largest_force_eV_per_A": 0.079}, "notes_on_the_results": {"warnings": ["The crystals have begun to react or mix, and the values include that. These atoms have lost at least half of their shortest bonds to their own crystal, and are bonded to the other: 1 F of ZnF₂ (from Zn to Ti)."]}, "run_times": ["structure search with the learned potential PET-MAD and D3 (64 atoms): 221 s on 16 vCPUs (AMD EPYC).", "r²SCAN+rVV10 potentials and edges of a bulk crystal in our DFT code (6 atoms): 5 s on 16 vCPUs (AMD EPYC).", "HSE06 band edges of a bulk crystal in our DFT code (6 atoms): 7 s on 16 vCPUs (AMD EPYC).", "r²SCAN+rVV10 relaxation of a slab in our DFT code, 3 runs (28 to 64 atoms): 47 to 233 s each on 16 vCPUs (Intel Xeon).", "r²SCAN+rVV10 single point of a slab in our DFT code, 3 runs (28 to 64 atoms): 15 to 158 s each on 16 vCPUs (Intel Xeon)."]}